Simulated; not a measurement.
{"title": "Diffusion of Hf through NbO-type WN, as an interstitial", "series": ["Guests in NbO-type WN, between the sites", "Hf in conducting nitrides, between the sites"], "method": "Plane-wave PAW DFT in our DFT code, in a neutral periodic cell of the ideal crystal, of fixed size, at 0 K, with no zero-point energy or spin–orbit coupling. The learned potentials PET-MAD-S 1.6 and PET-OMat-S 1.0 proposed starting structures, and give none of the values. r²SCAN relaxed them with quicker settings: a 2×2×2 k-mesh, a smearing of 0.2 eV, coarser grids, larger cores for a host's late metals, and plane waves that fade out around 390 eV. r²SCAN's energies are single points at those structures, on a 6×6×6 mesh (interpolated from a coarser one) with that cutoff at 510 eV and a search for lower electronic and magnetic states, and are extrapolated from a smearing of 0.1 eV to none. PBEsol, RPBE and optB86b-vdW gave single points on the coarse mesh, with spin only where r²SCAN has moments and with those structures stretched to each one's own lattice, and take r²SCAN's correction for the mesh.", "search": "As the barrier was high, each potential led a search of its own. In the one that is kept, the potential found 55 forms and tried 368 paths between them. Over both, r²SCAN made 64 relaxations, screened the saddles that could matter by single points, and made 32 climbing-image elastic bands, from bent starts. No saddle's vibrations were calculated. The search lets the guest push out a host atom that stays near, but adds no other defect to the ideal crystal. This is diffusion through the perfect lattice, while in a real film grain boundaries are often much faster.", "definitions": "The migration barrier is the highest saddle of the lowest path found on which the guest can travel without end, over the defect's lowest form. The highest saddle over the guest's own element is the solution energy plus the barrier. The guest comes from hexagonal close-packed Hf. A relaxation volume is by how much the defect would swell a free crystal, and directions are on the conventional cell's three axes.", "known_errors": "Interstitials' barriers in compounds haven't been checked against measurements. In tests, a final mesh 1.6 times as dense moved 9 barriers by 0.01 eV on average (0.4% of their size, and 0.03 eV at most), and 21 vacancies' formation energies by 0.03 eV on average (1.4% of their size, and 0.13 eV at most). Cells of twice the size moved 14 barriers by 0.09 eV on average (3.0% of their size, and 0.39 eV at most), and 12 vacancies' formation energies by 0.07 eV on average (2.3% of their size, and 0.29 eV at most). VASP in our DFT code's place moved 7 barriers by 0.01 eV on average (0.3% of their size, and 0.02 eV at most), and 4 vacancies' formation energies by 0.01 eV on average (0.3% of their size, and 0.02 eV at most). The search can miss a lower path or form. Of 53 routes that a test searched again, twice as hard and with other potentials, 4 ended with a saddle or a resting form over 0.1 eV lower, and 2 with one that much higher, by up to 23% of the barrier. ", "host": {"name": "NbO-type WN", "structure": "NbO type, which is rock salt with ordered vacancies on a quarter of both sites", "space_group": "Pm-3m (221)", "r²SCAN lattice constants, Å": [4.101, 4.101, 4.101], "r²SCAN bulk modulus, GPa": 371, "supercell": "96 sites, at least 11.6 Å from their images", "formation energy, eV per atom": {"r²SCAN": -0.48, "PBEsol": -0.55, "RPBE": -0.24, "optB86b-vdW": -0.54}, "r²SCAN mean Bader charges, e": {"W": 1.51, "N": -1.51}, "r²SCAN chemical potentials, in eV from the pure elements'": {"W-rich": {"W": 0.0, "N": -0.96}, "N-rich": {"W": -0.96, "N": 0.0}}}, "values": {"migration barrier, eV": {"r²SCAN": 6.3, "PBEsol": 6.39, "RPBE": 6.04, "optB86b-vdW": 6.17}, "solution energy, eV": {"r²SCAN": -1.27, "PBEsol": -1.63, "RPBE": -1.01, "optB86b-vdW": -1.53}, "highest saddle over the guest's own element, eV": {"r²SCAN": 5.03, "PBEsol": 4.76, "RPBE": 5.03, "optB86b-vdW": 4.65}, "directions": "That barrier is for travel in all three dimensions.", "agreement": "r²SCAN, PBEsol, RPBE and optB86b-vdW put the migration barrier from 6.04 to 6.39 eV, a spread of 6% of r²SCAN's value."}, "rates": {"about": "Each is log₁₀ of a rate in s⁻¹, as ν exp(−E/kT) with that functional's energy. ν is 3.9 THz, the frequency in a sine-shaped well of the limiting hop's r²SCAN height, length and mass. That leaves out the entropy and the number of equivalent hops, which can add two or more decades, and an error of 0.1 eV is 0.75 decades at 400 °C.", "one interstitial's passages over the highest saddle": {"100 °C": {"r²SCAN": -72.4, "PBEsol": -73.7, "RPBE": -69.0, "optB86b-vdW": -70.8}, "400 °C": {"r²SCAN": -34.5, "PBEsol": -35.3, "RPBE": -32.6, "optB86b-vdW": -33.6}, "800 °C": {"r²SCAN": -17.0, "PBEsol": -17.4, "RPBE": -15.8, "optB86b-vdW": -16.4}}}, "the lowest form, in r²SCAN": {"form": "The guest lies off the sites, 2.05 Å from the nearest.", "guest's nearest atoms' distances, Å": {"N": [2.14, 2.14, 2.14, 2.14, 2.15, 2.15]}, "guest's Bader charge, e": 2.1, "guest's Bader volume, Å³": 9.2, "guest's moment, μB": 0.0, "relaxation volume, Å³": 11.9, "atoms around the guest (x y z from it, Å)": "N 2.14 0.00 0.00; N -2.14 0.00 0.00; N 0.00 2.14 0.00; N 0.00 -2.14 0.00; N 0.00 0.00 2.15; N 0.00 0.00 -2.15; W 0.00 2.07 2.11; W 2.07 0.00 -2.11; W -2.07 0.00 -2.11; W 0.00 -2.07 2.11; W 0.00 -2.14 -2.10; W -2.14 0.00 2.10; W 0.00 2.14 -2.10; W 2.14 0.00 2.10; W 2.12 2.12 0.00; W -2.12 -2.12 0.00; W 2.13 -2.13 0.00; W -2.13 2.13 0.00"}, "the highest saddle, in r²SCAN": {"on a hop in which": "an atom of W moves 2.63 Å", "guest's nearest atoms' distances, Å": {"N": [2.12, 2.15, 2.15, 2.15, 2.17]}, "guest's Bader charge, e": 1.92, "guest's Bader volume, Å³": 9.9, "guest's moment, μB": 0.01, "relaxation volume, Å³": 16.7, "atoms around the guest (x y z from it, Å)": "N 0.02 -0.11 2.12; N 0.01 -0.10 -2.14; N -2.15 -0.11 -0.01; N 0.01 -2.15 0.00; N 2.17 -0.13 0.00; W 0.13 2.61 1.08; W -2.02 -0.05 2.09; W 0.01 2.04 -2.10; W 2.03 -0.23 2.11; W 2.21 1.93 -0.24; W -2.19 2.01 -0.06; W -2.10 -0.06 -2.10; W 2.13 -0.06 -2.10; W -2.09 -2.19 -0.02; W 2.11 -2.18 0.00; W 0.00 -2.18 -2.12; W 0.03 -2.22 2.14; N 1.94 1.97 2.00"}, "path": {"about": "Energies here are r²SCAN's with the quicker settings, over form A, which is the lowest with the final ones. These hops can be repeated without end, and each round advances the guest by 4.74 Å along [1 -1 1] on average.", "forms": {"A": {"energy, eV": 0.0, "form": "The guest lies off the sites, 2.05 Å from the nearest."}, "B": {"energy, eV": 3.71, "form": "The guest lies off the sites, 1.78 Å from the nearest. Empty or shared site: N (1.8 Å from the guest). An atom of N (2.1 Å from the guest) lies off the sites, 1.85 Å from an atom of W."}, "C": {"energy, eV": 2.41, "form": "The guest lies off the sites, 1.83 Å from the nearest. Empty or shared site: N (1.8 Å from the guest). An atom of N (3.5 Å from the guest) lies off the sites, 2.19 Å from an atom of W."}, "D": {"energy, eV": 3.42, "form": "The guest lies off the sites, 1.85 Å from the nearest. Empty or shared sites: N (1.9 Å from the guest), W (2.7 Å from the guest). An atom of N (3.5 Å from the guest) lies off the sites, 2.08 Å from an atom of W. An atom of W (3.5 Å from the guest) lies off the sites, 2.08 Å from an atom of N."}, "E": {"energy, eV": 1.77, "form": "The guest is on a site of W, 0.11 Å from its centre. Empty or shared site: N (2.1 Å from the guest). An atom of N (2.2 Å from the guest) lies off the sites, 2.14 Å from an atom of W. An atom of W (2.8 Å from the guest) lies off the sites, 2.09 Å from an atom of N."}, "F": {"energy, eV": 4.64, "form": "The guest is on a site of W, 0.38 Å from its centre. Empty or shared site: N (2.3 Å from the guest). An atom of N (1.9 Å from the guest) lies off the sites, 1.84 Å from an atom of W. An atom of W (2.9 Å from the guest) lies off the sites, 2.01 Å from an atom of N."}, "G": {"energy, eV": 0.94, "form": "The guest is on a site of W, 0.04 Å from its centre. An atom of W (3.2 Å from the guest) lies off the sites, 2.12 Å from an atom of N."}}, "hops": [{"from": "A", "to": "B", "in which": "an atom of N moves 1.62 Å", "top, eV": 3.8}, {"from": "B", "to": "C", "in which": "an atom of N moves 1.45 Å", "top, eV": 4.1}, {"from": "C", "to": "D", "in which": "an atom of W moves 2.63 Å", "top, eV": 6.52}, {"from": "D", "to": "E", "in which": "the guest moves 2.7 Å", "top, eV": 5.9}, {"from": "E", "to": "F", "in which": "an atom of N moves 1.45 Å", "top, eV": 4.75}, {"from": "F", "to": "G", "in which": "an atom of N moves 1.68 Å", "top, eV": 4.99}, {"from": "G", "to": "F", "in which": "an atom of N moves 1.68 Å", "top, eV": 4.99}, {"from": "F", "to": "E", "in which": "an atom of N moves 1.45 Å", "top, eV": 4.75}, {"from": "E", "to": "D", "in which": "the guest moves 2.7 Å", "top, eV": 5.9}, {"from": "D", "to": "C", "in which": "an atom of W moves 2.63 Å", "top, eV": 6.52}, {"from": "C", "to": "B", "in which": "an atom of N moves 1.45 Å", "top, eV": 4.1}, {"from": "B", "to": "A", "in which": "an atom of N moves 1.62 Å", "top, eV": 3.8}]}, "run_times": ["r²SCAN relaxation of the perfect supercell, in our DFT code (96 atoms): 46 s on 16 vCPUs (AMD EPYC).", "r²SCAN single points at the full cutoff, on the fine mesh with a search for lower electronic states, and on the coarse mesh, in our DFT code (96 atoms): 579 s on 16 vCPUs (AMD EPYC).", "single points in PBEsol, RPBE, optB86b-vdW, in our DFT code (96 atoms): 85 s on 8 vCPUs (AMD EPYC).", "relaxations of a reference crystal or molecule in each functional, in our DFT code, 8 runs (1 to 6 atoms): 8 to 22 s each on 8 vCPUs (AMD EPYC).", "a search for forms and paths with the learned potential PET-OMat-S 1.0, which only proposes structures, 2 runs (97 atoms): 1,518 to 2,840 s each on 8 vCPUs (AMD EPYC, Intel Xeon).", "a stretch of the search for the lowest path, which is many r²SCAN relaxations and elastic bands, in our DFT code, 2 runs (97 atoms): 240 to 439 s each on one H100.", "a search for forms and paths with the learned potential PET-MAD-S 1.6, which only proposes structures (97 atoms): 7,526 s on 8 vCPUs (AMD EPYC).", "r²SCAN single points at the full cutoff, on the fine mesh with a search for lower electronic states, and on the coarse mesh, in our DFT code, 2 runs (97 atoms): 55 to 57 s each on one H100.", "single points in PBEsol, RPBE, optB86b-vdW, in our DFT code (97 atoms): 43 s on one H100."]}